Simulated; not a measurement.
{"property": "local vibrational modes of a defect", "host": "silicon", "formula": "Si", "defect": "B on a site of Si paired with a vacancy of Si", "symbol": "B_Si–v_Si", "charge": "-1", "space_group_of_the_host": "Fd-3m", "series": ["Local modes of B on a site of Si paired with another defect, in silicon", "Local modes of B_Si–v_Si in silicon, by charge", "Local modes of B_Si–v_Si(-1) across hosts"], "method": "Every value is calculated by DFT, and not measured, in the plane-wave PAW program VASP 6.6.1, and is in the meta-GGA r²SCAN unless it's under another method's name. The cell has 216 sites, on the lattice of r²SCAN in our DFT code, with one mean-value k-point, a cutoff of 500 eV and the PAW files B_GW and Si. Its charge has a uniform background, and its forces no correction for that. Each run began with a rough one in PBEsol, from neutral atoms, whose mismatch in charge can set off a BRMIX warning there. The form and spin that it starts from were the lowest at this charge in HSE06, in a search of many sites, shapes and spins in our DFT code, on an earlier build, in which this charge is stable for some Fermi levels. That leaves out states whose carrier spreads into the host's bands. Such a search misses a lower form in about 4% of cases. r²SCAN relaxed that start, and moved the light atom (B#1) by ±0.02 Å along three axes. The other force constants began as the perfect supercell's in r²SCAN, with guessed springs for new bonds. Those that a local mode needs were then calculated, by further moves along it, until at least 95% of it lay along calculated moves. That analysis is by our own code. To compare methods, r²SCAN, the screened hybrid HSE06 and the GGAs PBEsol and RPBE were each set to relax the defect in a cell of 64 sites with one k-point, and to move it there along the highest of those modes, up to three (only the highest of a degenerate set), allowing for a small change in their shape. All keep that one lattice. Each method's own would change its values. There is no dispersion term, spin–orbit coupling, temperature or zero-point expansion of the lattice.", "lab_check": "For modes of heavier atoms, r²SCAN passed a check against 45 measured lines in semiconductors, with none in an oxide. It found no mode for one. Its harmonic values of the rest were 2.0% off on average and 9% at worst, and its changes between defects in one host were 8% off, with the right sign in 269 of the 270 that were over 3%. HSE06 was about 2% off, and PBEsol and RPBE 3 to 4% too low. Over both H and heavier atoms, 45 isotope shifts were 4.6% off. Most of the measured lines were read in abstracts, reviews and tables, and no mode in a gap of the host's bands was among them.", "known_error": "In four defects in silicon, a 2×2×2 k-mesh changed the local modes in this cell by at most 1.3%. But it changed the two of H beside Pt by 6% and 25%, and H beside Ag didn't converge on it, so a defect with a deep level and a soft bond can be much further off. Harder PAW files at 950 eV changed 115 defects' modes by 0.5% on average and 7% at most. Moving every atom changed three defects' by at most 0.2%. A mode near a band's edge can count as local in one cell and not in another, and one can be missed if it's weakly localised, above all in a gap, or if it lies mostly on a displaced neighbour. Under 1,000 cm⁻¹ HSE06's values, which come from its forces, are now and then rough. ", "definitions": "A local mode here lies outside the perfect crystal's phonon bands (over 1% above their top, or in a gap and 2.5% clear of them), and has at least 30% of its kinetic energy on the light atoms and their neighbours. The defect's other atoms may have modes of their own, which are given apart, and only where they were calculated and lie over 2% above the bands. The point group is that of the atoms within about 3 Å of the defect, to 0.05 Å. Modes that it makes degenerate are given as one, at their mean, since the cell's shape and its k-points can split them, and can lower the point group too. Wavenumbers are harmonic unless they're called anharmonic, and are for each element's commonest isotope. Whether a mode shows in infrared absorption or Raman scattering isn't calculated. A light atom's force constants and own wavenumbers are with every other atom held, along its three principal axes, and aren't lines of a spectrum. Its quartiles are those of the wavenumbers among which its kinetic energy along that axis is shared once all atoms move. Inside the host's bands these are rough, since they rest mostly on the perfect crystal's force constants, and are no sharp lines. A small v is a vacancy.", "notes": ["In the search another spin lay within about 0.1 eV, so its spin is undecided."], "structure_in_r²SCAN": {"shape": "One B lies 0.53 Å from a 4-fold site of Si, with 3 Si at 2.03 Å. A 4-fold site of Si is empty, 2.88 Å from the B.", "point_group": "C3v", "atoms_Å": {"B#1": "0.000 0.000 0.000", "Si#2": "0.954 -0.951 1.524", "Si#3": "0.957 1.519 -0.954", "Si#4": "-1.521 -0.954 -0.957", "Si#5": "-0.441 2.925 2.942", "Si#6": "-2.923 0.459 2.922", "Si#7": "-2.940 2.920 0.441"}, "largest_force_left_eV/Å": 0.008}, "electrons_in_r²SCAN": {"net_spin_μB": 2, "moments_in_the_atoms'_spheres_μB": {"Si#5": 0.17, "Si#6": 0.17, "Si#7": 0.17}, "least_gap_within_one_spin_at_the_k_point_eV": 0.55, "energies_of_other_net_spins_above_it_unrelaxed_with_64_sites_eV": {"0 μB, with every electron paired (opposed spins weren't tried, and may lie lower)": 0.1, "4 μB": 1.08}}, "top_of_the_host's_phonon_bands_in_r²SCAN": "519 cm⁻¹, from the force constants of a perfect cell of 216 sites.", "local_modes": [{"r²SCAN_wavenumber_cm⁻¹": 693, "degeneracy": 2, "split_in_this_cell_into_cm⁻¹": [694, 692], "lies": "34% above the host's phonon bands", "shares_of_its_kinetic_energy": {"B#1": 0.78, "Si#2": 0.07, "Si#3": 0.07, "Si#4": 0.07}, "isotopes_in_r²SCAN": [{"change": "¹⁰B in place of ¹¹B at B#1", "wavenumber_cm⁻¹": 720, "shift_cm⁻¹": 26.5}], "by_method_with_64_sites_cm⁻¹": {"r²SCAN": 689, "HSE06": 699, "PBEsol": 686, "RPBE": 691, "r²SCAN on a shifted 2×2×2 k-mesh": 681}, "methods'_range_as_%_of_their_mean": 1.9}], "light_atoms_in_r²SCAN": [{"atom": "B#1", "neighbours_Å": {"Si#2": 2.034, "Si#3": 2.034, "Si#4": 2.034}, "principal_axes": [{"axis": "0.68 -0.04 0.73", "force_constant_eV/Å²": 15.9, "own_wavenumber_cm⁻¹": 627, "quartiles_cm⁻¹": [690, 690, 690]}, {"axis": "-0.45 -0.81 0.37", "force_constant_eV/Å²": 15.8, "own_wavenumber_cm⁻¹": 625, "quartiles_cm⁻¹": [690, 690, 690]}, {"axis": "-0.58 0.58 0.58", "force_constant_eV/Å²": 5.21, "own_wavenumber_cm⁻¹": 359, "quartiles_cm⁻¹": [330, 360, 390]}]}], "bonds_by_method_with_64_sites_Å": {"mean from B#1 to Si#2, Si#3 and Si#4": {"r²SCAN": 2.039, "HSE06": 2.043, "PBEsol": 2.029, "RPBE": 2.035, "r²SCAN on a shifted 2×2×2 k-mesh": 2.041}}, "host_crystal": {"primitive_cell_Å": ["0.0000 2.7221 -2.7221", "-2.7221 -2.7221 0.0000", "0.0000 2.7221 2.7221"], "supercell_matrices": {"216 sites": [[-3, -6, -3], [-3, 0, 3], [-3, 0, -3]], "64 sites": [[-2, -4, -2], [-2, 0, 2], [-2, 0, -2]]}}, "run_times": ["r²SCAN relaxation, force constants and local modes, in VASP, in the main cell (215 atoms): 4,008 s on 32 vCPUs (AMD EPYC).", "r²SCAN relaxation and displacements, in VASP, in the small cell (63 atoms): 432 s on 16 vCPUs (AMD EPYC).", "HSE06 relaxation and displacements, in VASP, in the small cell (63 atoms): 373 s on 32 vCPUs (Intel Xeon).", "PBEsol relaxation and displacements, in VASP, in the small cell (63 atoms): 206 s on 16 vCPUs (AMD EPYC).", "RPBE relaxation and displacements, in VASP, in the small cell (63 atoms): 180 s on 16 vCPUs (AMD EPYC).", "r²SCAN relaxation and displacements, in VASP, in the small cell, on a 2×2×2 k-mesh (63 atoms): 1,269 s on 16 vCPUs (AMD EPYC).", "r²SCAN single point at another spin, in VASP, in the small cell, 2 runs (63 atoms): 30 to 56 s each on 16 vCPUs (AMD EPYC)."]}